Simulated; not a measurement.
{"formula": "Au8Ga", "space_group": "I4/mmm", "property": "Bader charges", "method": {"name": "r²SCAN, with Bader's analysis of the density", "program": "our DFT code", "known_error": "In our tests on over 100 crystals, our DFT code's and VASP's mean charges of an element differed by 0.01 e in the median, and by about 0.3 e at most, in perchlorates, where our DFT code's match a calculation with all the electrons."}, "notes": ["Sites are numbered by element in the order of the structure's list, and are given only where an element's atoms differ by 0.05 e or more.", "A Bader charge is not an oxidation state: in a salt it's usually smaller, and in an alloy it also counts how the atoms share the space.", "Our own script averages the atoms' charges, and gives any maximum of the density on a bond between two like atoms of a non-metal or metalloid to those atoms.", "Electrons between the atoms, as in an electride, count as an atom's unless the density has a maximum there.", "The values leave out spin–orbit coupling."], "structure": {"cell": {"a": 8.718, "c": 4.108}, "sites": [["Au", "8h", 0.3366, 0.3366, 0], ["Au", "8i", 0.3303, 0, 0], ["Ga", "2a", 0, 0, 0]], "relaxed_in": "r²SCAN", "starting_structure": "a guess, made by putting other elements into a known structure and scaling its cell"}, "values": {"mean_charges_e": {"Au": -0.09, "Ga": 0.76}, "charges_of_unlike_sites_e": {"Au1": -0.12, "Au2": -0.07}, "mean_basin_volumes_Å3": {"Au": 17.9, "Ga": 12.7}}, "ground_state": {"method": "r²SCAN", "program": "our DFT code", "energy_above_hull_meV_per_atom": 36, "magnetic_order": "none"}, "run_times": {"this_property": ["Our DFT code, r²SCAN single point with Bader charges (9 atoms, 648 k-points): 41 s on 4 vCPUs (Intel Xeon)."]}}